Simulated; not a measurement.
{"material": "P4/nmm BiOCl(001) on R-3m Sb₂Te₃(0001)", "family": "junctions of semiconductors and insulators", "design": {"substrate": "Sb2Te3", "film": "BiOCl", "fit": 1}, "method": "One abrupt interface between two stoichiometric slabs in vacuum, at 0 K, with the film strained to the substrate. Indices are on the axes of each space group's standard setting. Each crystal was relaxed beforehand in r²SCAN+rVV10 in VASP. The learned potential PET-MAD ranked its faces and endings, and with D3 chose the arrangement, and but for magnetic metals and some other magnets set the film's thinning and inner displacements and each slab's far face, which DFT holds as they are. r²SCAN+rVV10 in our DFT code (PAW, 480 eV, dipole correction) relaxed up to 6 Å on each side of the interface, and the same atoms of each slab alone, for up to three pairs of endings. The values are those of the pair with the highest work of separation less the cost of its two cuts, which is the potential's less what the bare slabs gain in DFT. Band edges are those of the unstrained bulk crystals in HSE06, plus any spin–orbit shift, lined up by the atoms' potentials in each slab's middle, and followed to the interface along any field there. The spin–orbit shifts of Sb₂Te₃ and BiOCl are HSE06's own, on that build. They're how far the whole zone's edges move, against the mean potential, when the coupling is turned on.", "check_against_measurements": {"summary": "The valence offsets were compared with published measurements on 103 pairs, whatever face was measured, and the conduction offsets on 40, many of them derived from measured gaps. They were 0.91 and 0.93 eV off (root mean square). Half of the valence offsets were within 0.38 eV, but 19 missed by over 1 eV, and the worst by 3.9 eV. Sorted afterwards, those with a face that is said to be made neutral by a partly filled plane, or with a warning of a field, did no better than predicting no change, and those with a gap of over 6 eV were about 1.2 eV off. The work and the dipole are unchecked. About a fifth of the library was added after this comparison: most of its magnets, ordered alloys and semimetals, every crystal of over 24 atoms, and those with Pr, Nd or a noble gas.", "properties": {"valence offset": {"bar": "missed, with a mean error in a change of 0.92 eV, against a bar of 0.35 and 1.76 for predicting no change", "least_change_taken_as_resolved": "0.95 eV"}, "conduction offset": {"bar": "missed, with a mean error in a change of 0.70 eV, against a bar of 0.35 and 1.42 for predicting no change", "least_change_taken_as_resolved": "0.95 eV"}}}, "known_limit": "Our DFT code often warns that a k-mesh, which is shifted off Γ, lacks the crystal's symmetry. For 107 bulk crystals with that warning, the HSE06 gaps were within 0.1 eV of VASP's. Its effect on the slabs is untested.", "warnings": ["Nothing tests how far the two crystals would react in time, or whether this interface could be grown. Other faces, endings or oxygen contents can give very different values."], "caution": "Some of these results are doubtful; see the notes after them.", "substrate": {"formula": "Sb2Te3", "space_group": "R-3m", "lattice_lengths_A": [4.282, 4.282, 31.137], "face": "(0001)", "cells_in_the_ending": 1, "outer_planes_before_relaxing": "Te, Sb at 1.7 Å", "on_the_relaxed_bare_face": "each element's outermost atom lies at a depth of 0.0 Å for Te and 1.7 Å for Sb", "hse06_gap_eV": null, "r2scan_rvv10_gap_without_spin_orbit_coupling_eV": 0.32, "spin_orbit_coupling_included": true, "bare_ionisation_energy_eV": null, "bare_electron_affinity_eV": null}, "film": {"formula": "BiOCl", "space_group": "P4/nmm", "lattice_lengths_A": [3.893, 3.893, 7.352], "face": "(001)", "cells_in_the_ending": 1, "outer_planes_before_relaxing": "Cl, Bi at 1.3 Å, O₂ at 2.6 Å", "on_the_relaxed_bare_face": "each element's outermost atom lies at a depth of 0.0 Å for Cl, 1.5 Å for Bi and 2.8 Å for O", "note": "The lattice lengths are the unstrained crystal's, and the bare levels the strained film's.", "hse06_gap_eV": 3.24, "r2scan_rvv10_gap_without_spin_orbit_coupling_eV": 3.0, "spin_orbit_coupling_included": true, "bare_ionisation_energy_eV": 8.19, "bare_electron_affinity_eV": 4.94}, "fit": "8 cells of BiOCl(001) on 7 of Sb₂Te₃(0001), with [010] along [10-10], in 111.2 Å² and 249 atoms; the film is strained by −3.8% and −4.7% in the plane and +6.2% along its normal", "values": {"valence_offset_eV": null, "conduction_offset_eV": null, "work_of_separation_J_per_m2": 0.25, "shortest_distance_across_A": 3.67, "interface_dipole_eV": null, "alignment": null}, "standard_errors": {"valence_offset_eV": null, "conduction_offset_eV": null, "interface_dipole_eV": null}, "definitions": {"valence_offset_eV": "The film's valence edge less the substrate's.", "conduction_offset_eV": "The film's conduction edge less the substrate's.", "work_of_separation_J_per_m2": "The energy to part the interface into two relaxed slabs, with the film still strained.", "shortest_distance_across_A": "The shortest distance between an atom of the substrate and one of the film.", "interface_dipole_eV": "How far joining raises the film's levels against the substrate's, from where a common vacuum level puts them.", "standard_errors": "Rough allowances for tied endings, a field in a slab, charge in r²SCAN's bands or a semimetal's gap on the k-mesh. They aren't statistical, and leave out the method's own error."}, "search": ["the learned potential PET-MAD, with D3's dispersion, relaxed 32 placings, and has a work of separation of 0.28 J/m² for this one", "Sb₂Te₃ ends, before relaxing and in one cell of its face, in Te, Sb at 1.7 Å", "BiOCl ends, before relaxing and in one cell of its face, in Cl, Bi at 1.3 Å, O₂ at 2.6 Å"], "other_endings": [], "bonding": "shortest distance across 3.67 Å (Cl–Te, the film's atom first); contacts within 1.17 times their covalent radii and 0.7 Å of both atoms' shortest: none", "structure": {"cell_A": [[0.0, 7.417, 0.0], [-14.987, -3.708, 0.0], [0.0, 0.0, 67.2]], "symbols": "Te Sb Te Sb Te Te Sb Te Sb Te Te Sb Te Sb Te Te Sb Te Sb Te Te Sb Te Sb Te Te Sb Te Sb Te Te Sb Te Sb Te Te Sb Te Sb Te Te Sb Te Sb Te Te Sb Te Sb Te Te Sb Te Sb Te Te Sb Te Sb Te Te Sb Te Sb Te Te Sb Te Sb Te Te Sb Te Sb Te Te Sb Te Sb Te Te Sb Te Sb Te Te Sb Te Sb Te Te Sb Te Sb Te Te Sb Te Sb Te Te Sb Te Sb Te Cl Bi O O Bi Cl Cl Bi O O Bi Cl Cl Bi O O Bi Cl Cl Bi O O Bi Cl Cl Bi O O Bi Cl Cl Bi O O Bi Cl Cl Bi O O Bi Cl Cl Bi O O Bi Cl Cl Bi O O Bi Cl Cl Bi O O Bi Cl Cl Bi O O Bi Cl Cl Bi O O Bi Cl Cl Bi O O Bi Cl Cl Bi O O Bi Cl Cl Bi O O Bi Cl Cl Bi O O Bi Cl Cl Bi O O Bi Cl Cl Bi O O Bi Cl Cl Bi O O Bi Cl Cl Bi O O Bi Cl Cl Bi O O Bi Cl Cl Bi O O Bi Cl Cl Bi O O Bi Cl Cl Bi O O Bi Cl", "substrate_atoms": 105, "positions_from_the_learned_potential_A": [[-12.84, 0.0, 7.45], [-10.7, 1.24, 9.14], [-12.84, 2.47, 11.11], [-10.71, 3.71, 13.08], [-10.71, 1.24, 14.78], [-12.85, 2.47, 17.81], [-12.85, 0.0, 19.51], [-10.71, 1.24, 21.49], [-12.85, 2.47, 23.46], [-10.71, 3.71, 25.16], [-10.71, 1.24, 28.19], [-12.85, 2.47, 29.89], [-12.84, 0.0, 31.85], [-10.71, 1.22, 33.83], [-12.82, 2.47, 35.51], [-8.56, 0.0, 7.45], [-6.42, 1.24, 9.14], [-8.56, 2.47, 11.11], [-6.42, 3.71, 13.08], [-6.42, 1.24, 14.78], [-8.56, 2.47, 17.81], [-8.56, 0.0, 19.51], [-6.42, 1.24, 21.49], [-8.56, 2.47, 23.46], [-6.42, 3.71, 25.16], [-6.42, 1.24, 28.19], [-8.56, 2.47, 29.89], [-8.56, -0.0, 31.84], [-6.43, 1.23, 33.84], [-8.55, 2.47, 35.52], [-10.7, 3.71, 7.45], [-8.56, 4.95, 9.14], [-10.7, -1.23, 11.11], [-8.56, -0.0, 13.08], [-8.56, 4.94, 14.78], [-10.71, -1.24, 17.81], [-10.71, 3.71, 19.51], [-8.56, 4.94, 21.49], [-10.71, -1.24, 23.46], [-8.56, -0.0, 25.16], [-8.56, 4.94, 28.19], [-10.71, -1.24, 29.89], [-10.71, 3.71, 31.85], [-8.57, 4.93, 33.82], [-10.74, -1.23, 35.51], [-4.28, 0.0, 7.45], [-2.14, 1.24, 9.14], [-4.28, 2.47, 11.11], [-2.14, 3.71, 13.08], [-2.14, 1.24, 14.78], [-4.28, 2.47, 17.81], [-4.28, 0.0, 19.51], [-2.14, 1.24, 21.49], [-4.28, 2.47, 23.46], [-2.14, 3.71, 25.16], [-2.14, 1.24, 28.19], [-4.28, 2.47, 29.89], [-4.28, -0.0, 31.84], [-2.14, 1.23, 33.84], [-4.28, 2.47, 35.54], [-6.42, 3.71, 7.45], [-4.28, 4.95, 9.14], [-6.42, -1.23, 11.11], [-4.28, -0.0, 13.08], [-4.28, 4.94, 14.78], [-6.42, -1.24, 17.81], [-6.42, 3.71, 19.51], [-4.28, 4.94, 21.49], [-6.42, -1.24, 23.46], [-4.28, -0.0, 25.16], [-4.28, 4.94, 28.19], [-6.42, -1.24, 29.89], [-6.43, 3.72, 31.86], [-4.28, 4.93, 33.82], [-6.45, -1.23, 35.5], [-14.98, 3.71, 7.45], [-12.84, -2.47, 9.14], [-14.99, -1.23, 11.11], [-12.85, -0.0, 13.08], [-12.85, -2.47, 14.78], [-14.99, -1.24, 17.81], [-14.99, -3.71, 19.51], [-12.85, -2.47, 21.49], [-0.0, 2.47, 23.46], [-12.85, -0.0, 25.16], [-12.85, -2.47, 28.19], [-14.99, -1.24, 29.89], [-0.01, -0.0, 31.84], [-12.85, -2.48, 33.83], [-0.02, 2.47, 35.52], [-2.14, 3.71, 7.45], [-14.98, 1.24, 9.14], [-2.14, 6.18, 11.11], [-0.0, 7.42, 13.08], [-0.0, 4.94, 14.78], [-2.14, 6.18, 17.81], [-2.14, 3.71, 19.51], [-0.0, 4.94, 21.49], [-2.14, 6.18, 23.46], [-0.0, 7.42, 25.16], [-14.99, 1.24, 28.19], [-2.14, 6.18, 29.89], [-2.14, 3.72, 31.86], [-0.01, 4.93, 33.83], [-2.12, 6.19, 35.5], [-0.54, 6.18, 59.75], [-13.65, -3.09, 58.29], [-13.65, 2.47, 56.97], [-0.53, 0.62, 56.99], [-0.53, 6.18, 55.67], [-13.64, -3.1, 54.24], [-0.53, 6.18, 51.91], [-13.64, -3.09, 50.49], [-13.64, 2.47, 49.17], [-0.53, 0.61, 49.18], [-0.53, 6.18, 47.86], [-13.64, -3.1, 46.44], [-0.53, 6.18, 44.1], [-13.65, -3.09, 42.7], [-13.65, 2.47, 41.37], [-0.53, 0.61, 41.39], [-0.54, 6.18, 40.09], [-13.65, -3.09, 38.6], [-0.54, 2.47, 59.75], [-13.65, 0.62, 58.29], [-13.65, -1.24, 56.97], [-0.53, 4.33, 56.99], [-0.53, 2.47, 55.67], [-13.64, 0.61, 54.24], [-0.53, 2.47, 51.91], [-13.64, 0.61, 50.49], [-13.64, -1.24, 49.17], [-0.53, 4.32, 49.18], [-0.53, 2.47, 47.86], [-13.64, 0.61, 46.44], [-0.53, 2.47, 44.1], [-13.65, 0.62, 42.7], [-13.65, -1.24, 41.38], [-0.53, 4.33, 41.39], [-0.54, 2.47, 40.08], [-13.65, 0.6, 38.6], [-4.28, 6.18, 59.75], [-2.41, 0.62, 58.29], [-2.41, 6.18, 56.97], [-4.28, 0.62, 56.99], [-4.28, 6.18, 55.67], [-2.4, 0.61, 54.24], [-4.28, 6.18, 51.91], [-2.4, 0.61, 50.49], [-2.4, 6.18, 49.17], [-4.28, 0.61, 49.18], [-4.28, 6.18, 47.86], [-2.4, 0.61, 46.44], [-4.28, 6.18, 44.1], [-2.4, 0.62, 42.71], [-2.41, 6.18, 41.38], [-4.28, 0.61, 41.4], [-4.28, 6.18, 40.1], [-2.41, 0.64, 38.61], [-4.28, 2.47, 59.75], [-2.41, 4.32, 58.29], [-2.41, 2.47, 56.97], [-4.28, 4.33, 56.99], [-4.28, 2.47, 55.67], [-2.4, 4.32, 54.24], [-4.28, 2.47, 51.91], [-2.4, 4.32, 50.49], [-2.4, 2.47, 49.17], [-4.28, 4.32, 49.18], [-4.28, 2.47, 47.86], [-2.4, 4.32, 46.44], [-4.28, 2.47, 44.1], [-2.41, 4.32, 42.71], [-2.4, 2.47, 41.38], [-4.28, 4.33, 41.4], [-4.28, 2.47, 40.09], [-2.41, 4.3, 38.61], [-8.03, -1.24, 59.75], [-6.16, 0.62, 58.29], [-6.15, -1.24, 56.97], [-8.03, 0.62, 56.99], [-8.03, -1.24, 55.67], [-6.15, 0.61, 54.24], [-8.02, -1.24, 51.91], [-6.15, 0.61, 50.49], [-6.15, -1.24, 49.17], [-8.03, 0.61, 49.18], [-8.02, -1.24, 47.86], [-6.15, 0.61, 46.44], [-8.02, -1.24, 44.1], [-6.16, 0.62, 42.71], [-6.16, -1.24, 41.38], [-8.03, 0.61, 41.39], [-8.03, -1.24, 40.09], [-6.15, 0.64, 38.61], [-8.03, 2.47, 59.75], [-6.16, 4.32, 58.29], [-6.15, 2.47, 56.97], [-8.03, 4.33, 56.99], [-8.03, 2.47, 55.67], [-6.15, 4.32, 54.24], [-8.02, 2.47, 51.91], [-6.15, 4.32, 50.49], [-6.15, 2.47, 49.17], [-8.03, 4.32, 49.18], [-8.02, 2.47, 47.86], [-6.15, 4.32, 46.44], [-8.02, 2.47, 44.1], [-6.16, 4.33, 42.71], [-6.15, 2.47, 41.38], [-8.03, 4.33, 41.39], [-8.03, 2.47, 40.09], [-6.15, 4.3, 38.61], [-11.78, -1.24, 59.75], [-9.9, 0.62, 58.29], [-9.9, -1.24, 56.97], [-11.77, 0.62, 56.99], [-11.77, -1.24, 55.67], [-9.9, 0.61, 54.24], [-11.77, -1.24, 51.91], [-9.9, 0.61, 50.49], [-9.9, -1.24, 49.17], [-11.77, 0.61, 49.18], [-11.77, -1.24, 47.86], [-9.9, 0.61, 46.44], [-11.77, -1.24, 44.1], [-9.9, 0.62, 42.71], [-9.9, -1.24, 41.37], [-11.77, 0.62, 41.39], [-11.77, -1.24, 40.08], [-9.9, 0.62, 38.6], [-11.78, 2.47, 59.75], [-9.9, 4.32, 58.29], [-9.9, 2.47, 56.97], [-11.77, 4.33, 56.99], [-11.77, 2.47, 55.67], [-9.9, 4.32, 54.24], [-11.77, 2.47, 51.91], [-9.9, 4.32, 50.49], [-9.9, 2.47, 49.17], [-11.77, 4.32, 49.18], [-11.77, 2.47, 47.86], [-9.9, 4.32, 46.44], [-11.77, 2.47, 44.1], [-9.9, 4.33, 42.71], [-9.9, 2.47, 41.38], [-11.77, 4.32, 41.39], [-11.77, 2.47, 40.08], [-9.9, 4.31, 38.6]], "relaxed_positions_A": [[-12.84, 0.0, 7.45], [-10.7, 1.24, 9.14], [-12.84, 2.47, 11.11], [-10.71, 3.71, 13.08], [-10.71, 1.24, 14.78], [-12.85, 2.47, 17.81], [-12.85, 0.0, 19.51], [-10.71, 1.24, 21.49], [-12.85, 2.47, 23.46], [-10.71, 3.71, 25.16], [-10.71, 1.24, 28.19], [-12.85, 2.47, 29.89], [-12.84, -0.0, 31.87], [-10.7, 1.22, 33.85], [-12.82, 2.46, 35.53], [-8.56, 0.0, 7.45], [-6.42, 1.24, 9.14], [-8.56, 2.47, 11.11], [-6.42, 3.71, 13.08], [-6.42, 1.24, 14.78], [-8.56, 2.47, 17.81], [-8.56, 0.0, 19.51], [-6.42, 1.24, 21.49], [-8.56, 2.47, 23.46], [-6.42, 3.71, 25.16], [-6.42, 1.24, 28.19], [-8.56, 2.47, 29.89], [-8.56, -0.01, 31.87], [-6.42, 1.22, 33.86], [-8.54, 2.45, 35.55], [-10.7, 3.71, 7.45], [-8.56, 4.95, 9.14], [-10.7, -1.23, 11.11], [-8.56, 0.0, 13.08], [-8.56, 4.94, 14.78], [-10.71, -1.24, 17.81], [-10.71, 3.71, 19.51], [-8.56, 4.94, 21.49], [-10.71, -1.24, 23.46], [-8.56, 0.0, 25.16], [-8.56, 4.94, 28.19], [-10.71, -1.24, 29.89], [-10.71, 3.7, 31.87], [-8.57, 4.92, 33.84], [-10.74, -1.25, 35.53], [-4.28, 0.0, 7.45], [-2.14, 1.24, 9.14], [-4.28, 2.47, 11.11], [-2.14, 3.71, 13.08], [-2.14, 1.24, 14.78], [-4.28, 2.47, 17.81], [-4.28, 0.0, 19.51], [-2.14, 1.24, 21.49], [-4.28, 2.47, 23.46], [-2.14, 3.71, 25.16], [-2.14, 1.24, 28.19], [-4.28, 2.47, 29.89], [-4.28, -0.01, 31.86], [-2.14, 1.22, 33.86], [-4.28, 2.45, 35.56], [-6.42, 3.71, 7.45], [-4.28, 4.95, 9.14], [-6.42, -1.23, 11.11], [-4.28, 0.0, 13.08], [-4.28, 4.94, 14.78], [-6.42, -1.24, 17.81], [-6.42, 3.71, 19.51], [-4.28, 4.94, 21.49], [-6.42, -1.24, 23.46], [-4.28, 0.0, 25.16], [-4.28, 4.94, 28.19], [-6.42, -1.24, 29.89], [-6.43, 3.71, 31.87], [-4.28, 4.92, 33.83], [-6.44, -1.25, 35.51], [-14.98, 3.71, 7.45], [-12.84, -2.47, 9.14], [-14.99, -1.23, 11.11], [-12.85, 0.0, 13.08], [-12.85, -2.47, 14.78], [-14.99, -1.24, 17.81], [-14.99, -3.71, 19.51], [-12.85, -2.47, 21.49], [0.0, 2.47, 23.46], [-12.85, 0.0, 25.16], [-12.85, -2.47, 28.19], [-14.99, -1.24, 29.89], [-0.01, -0.01, 31.87], [-12.85, -2.49, 33.85], [-0.03, 2.45, 35.55], [-2.14, 3.71, 7.45], [-14.98, 1.24, 9.14], [-2.14, 6.18, 11.11], [0.0, 7.42, 13.08], [0.0, 4.94, 14.78], [-2.14, 6.18, 17.81], [-2.14, 3.71, 19.51], [0.0, 4.94, 21.49], [-2.14, 6.18, 23.46], [0.0, 7.42, 25.16], [-14.99, 1.24, 28.19], [-2.14, 6.18, 29.89], [-2.14, 3.71, 31.87], [0.0, 4.92, 33.84], [-2.13, 6.16, 35.51], [-0.54, 6.18, 59.79], [-13.65, -3.09, 58.33], [-13.65, 2.47, 57.01], [-0.54, 0.62, 57.02], [-0.54, 6.18, 55.71], [-13.65, -3.09, 54.28], [-0.53, 6.18, 51.95], [-13.65, -3.09, 50.53], [-13.65, 2.47, 49.2], [-0.53, 0.61, 49.22], [-0.53, 6.18, 47.89], [-13.65, -3.09, 46.47], [-0.53, 6.18, 44.14], [-13.65, -3.09, 42.72], [-13.65, 2.47, 41.4], [-0.53, 0.61, 41.41], [-0.53, 6.18, 40.1], [-13.65, -3.09, 38.65], [-0.54, 2.47, 59.79], [-13.65, 0.62, 58.33], [-13.65, -1.24, 57.01], [-0.54, 4.33, 57.02], [-0.54, 2.47, 55.71], [-13.65, 0.61, 54.28], [-0.53, 2.47, 51.95], [-13.65, 0.62, 50.53], [-13.65, -1.24, 49.2], [-0.53, 4.32, 49.22], [-0.53, 2.47, 47.89], [-13.65, 0.61, 46.47], [-0.53, 2.47, 44.14], [-13.65, 0.61, 42.72], [-13.65, -1.24, 41.4], [-0.53, 4.32, 41.41], [-0.53, 2.47, 40.1], [-13.65, 0.6, 38.65], [-4.28, 6.18, 59.79], [-2.41, 0.62, 58.33], [-2.41, 6.18, 57.01], [-4.28, 0.62, 57.02], [-4.28, 6.18, 55.71], [-2.41, 0.61, 54.28], [-4.28, 6.18, 51.95], [-2.41, 0.62, 50.53], [-2.41, 6.18, 49.2], [-4.28, 0.61, 49.22], [-4.28, 6.18, 47.89], [-2.41, 0.61, 46.47], [-4.28, 6.18, 44.14], [-2.41, 0.61, 42.72], [-2.41, 6.18, 41.4], [-4.28, 0.61, 41.41], [-4.28, 6.18, 40.11], [-2.41, 0.63, 38.66], [-4.28, 2.47, 59.79], [-2.41, 4.33, 58.33], [-2.41, 2.47, 57.01], [-4.28, 4.33, 57.02], [-4.28, 2.47, 55.71], [-2.41, 4.32, 54.28], [-4.28, 2.47, 51.95], [-2.41, 4.32, 50.53], [-2.41, 2.47, 49.2], [-4.28, 4.32, 49.22], [-4.28, 2.47, 47.89], [-2.41, 4.32, 46.47], [-4.28, 2.47, 44.14], [-2.41, 4.32, 42.72], [-2.41, 2.47, 41.41], [-4.28, 4.33, 41.41], [-4.28, 2.47, 40.1], [-2.41, 4.3, 38.66], [-8.03, -1.24, 59.79], [-6.16, 0.62, 58.33], [-6.16, -1.24, 57.01], [-8.03, 0.62, 57.02], [-8.03, -1.24, 55.71], [-6.15, 0.61, 54.28], [-8.03, -1.24, 51.95], [-6.15, 0.62, 50.53], [-6.15, -1.24, 49.2], [-8.03, 0.61, 49.22], [-8.03, -1.24, 47.89], [-6.15, 0.61, 46.47], [-8.03, -1.24, 44.14], [-6.15, 0.62, 42.72], [-6.15, -1.24, 41.4], [-8.03, 0.61, 41.41], [-8.03, -1.24, 40.1], [-6.15, 0.63, 38.66], [-8.03, 2.47, 59.79], [-6.16, 4.33, 58.33], [-6.16, 2.47, 57.01], [-8.03, 4.33, 57.02], [-8.03, 2.47, 55.71], [-6.15, 4.32, 54.28], [-8.03, 2.47, 51.95], [-6.15, 4.32, 50.53], [-6.15, 2.47, 49.2], [-8.03, 4.32, 49.22], [-8.03, 2.47, 47.89], [-6.15, 4.32, 46.47], [-8.03, 2.47, 44.14], [-6.15, 4.32, 42.72], [-6.15, 2.47, 41.41], [-8.03, 4.32, 41.41], [-8.03, 2.47, 40.1], [-6.15, 4.3, 38.66], [-11.78, -1.24, 59.79], [-9.91, 0.62, 58.33], [-9.9, -1.24, 57.01], [-11.78, 0.62, 57.02], [-11.78, -1.24, 55.71], [-9.9, 0.61, 54.28], [-11.77, -1.24, 51.95], [-9.9, 0.62, 50.53], [-9.9, -1.24, 49.2], [-11.77, 0.61, 49.22], [-11.77, -1.24, 47.89], [-9.9, 0.61, 46.47], [-11.77, -1.24, 44.14], [-9.9, 0.61, 42.72], [-9.9, -1.24, 41.4], [-11.77, 0.61, 41.41], [-11.77, -1.24, 40.1], [-9.9, 0.62, 38.65], [-11.78, 2.47, 59.79], [-9.91, 4.33, 58.33], [-9.9, 2.47, 57.01], [-11.78, 4.33, 57.02], [-11.78, 2.47, 55.71], [-9.9, 4.32, 54.28], [-11.77, 2.47, 51.95], [-9.9, 4.32, 50.53], [-9.9, 2.47, 49.2], [-11.77, 4.32, 49.22], [-11.77, 2.47, 47.89], [-9.9, 4.32, 46.47], [-11.77, 2.47, 44.14], [-9.9, 4.32, 42.72], [-9.9, 2.47, 41.4], [-11.77, 4.32, 41.41], [-11.77, 2.47, 40.1], [-9.9, 4.31, 38.65]], "largest_force_eV_per_A": 0.05}, "notes_on_the_results": {"warnings": ["Over the whole zone, and with spin–orbit coupling, HSE06 leaves Sb₂Te₃ next to no gap, so it has no band edges to line up.", "In the slab of BiOCl, the elements' potentials have shifted from the bulk's by amounts that differ by 0.25 eV, and their mean places its edges.", "The comparison with measurements had no search of the whole zone, and took every spin–orbit shift from r²SCAN, so it doesn't test how the edges of BiOCl are found here."], "why_null": "Values of hse06_gap_eV, bare_ionisation_energy_eV, bare_electron_affinity_eV, valence_offset_eV, conduction_offset_eV, alignment and interface_dipole_eV that aren't known to be sound are left out."}, "run_times": ["structure search with the learned potential PET-MAD and D3 (249 atoms): 499 s on 16 vCPUs (AMD EPYC).", "r²SCAN+rVV10 potentials and edges of a bulk crystal in our DFT code, 2 runs (5 to 6 atoms): 4 to 5 s each on 16 vCPUs (AMD EPYC).", "HSE06 band edges of a bulk crystal in our DFT code, 2 runs (5 to 6 atoms): 6 to 10 s each on 16 vCPUs (AMD EPYC).", "r²SCAN+rVV10 relaxation of a slab in our DFT code, 3 runs (105 to 249 atoms): 80 to 1,274 s each on 16 vCPUs (Intel Xeon).", "r²SCAN+rVV10 single point of a slab in our DFT code (249 atoms): 440 s on 60 vCPUs (Intel Xeon).", "r²SCAN+rVV10 single point of a slab in our DFT code, 2 runs (105 to 144 atoms): 150 to 232 s each on 16 vCPUs (Intel Xeon).", "HSE06 band edges of Sb₂Te₃, at listed points and over the zone, in our DFT code (5 atoms): 10 s on 16 vCPUs (AMD EPYC).", "HSE06 band edges of Sb₂Te₃ over the zone, without and with spin–orbit coupling, each started from r²SCAN, in our DFT code (5 atoms): 398 s on 16 vCPUs (Intel Xeon).", "HSE06 band edges of BiOCl, at listed points and over the zone, in our DFT code (6 atoms): 12 s on 16 vCPUs (AMD EPYC).", "HSE06 band edges of BiOCl over the zone, without and with spin–orbit coupling, each started from r²SCAN, in our DFT code (6 atoms): 32 s on 16 vCPUs (Intel Xeon)."]}